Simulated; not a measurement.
{"material": "P4/mmm TiAl(110) on F-43m ZnS(110)", "family": "metals on semiconductors and insulators", "design": {"substrate": "ZnS", "film": "TiAl", "fit": 1}, "method": "One abrupt interface between two stoichiometric slabs in vacuum, at 0 K, with the film strained to the substrate. Indices are on the axes of each space group's standard setting. Each crystal was relaxed beforehand in r²SCAN+rVV10 in VASP. The learned potential PET-MAD ranked its faces and endings, and with D3 chose the arrangement, and but for magnetic metals and some other magnets set the film's thinning and inner displacements and each slab's far face, which DFT holds as they are. r²SCAN+rVV10 in our DFT code (PAW, 480 eV, dipole correction) relaxed up to 6 Å on each side of the interface, and the same atoms of each slab alone, for up to three pairs of endings. The values are those of the pair with the highest work of separation less the cost of its two cuts, which is the potential's less what the bare slabs gain in DFT. Band edges are those of the unstrained bulk crystals in HSE06, plus any spin–orbit shift from r²SCAN in VASP, lined up by the atoms' potentials in each slab's middle, and followed to the interface along any field there.", "check_against_measurements": {"summary": "The barriers were compared with published measurements on 249 pairs, whatever face was measured and with a pair's two barriers related by its measured gap, and were 0.45 eV off for electrons and 0.53 for holes (root mean square), with the largest misses on wide gaps. Their differences between two substrates under one metal beat predicting none, though for electrons only narrowly without the gaps of over 5 eV, but those between two metals on one substrate didn't: they were 0.44 eV off against 0.38, though 70% of those measured at 0.2 eV or more had the right sign. The works were compared with those of 62 pairs, mostly from liquid drops on ceramics or glass and then raised by 28% (the median by which the solid metals' calculated surface energies exceed their liquids' measured surface tensions), and were 0.76 J/m² too high on average, most of all on nitrides, SiC and diamond, and their differences were worse than predicting none (1.04 against 0.54 J/m²). The dipole is unchecked. Where two metals' barriers were calculated to differ by 0.65 eV or more, the measured difference was typically a third of that, so a ranking of metals is the calculation's, and may not hold in real contacts. The 25 electron barriers that were calculated at 0.6 eV or less, with 1.5 eV or more for holes, were 0.5 eV too low on average. About a fifth of the library was added after this comparison: most of its magnets, ordered alloys and semimetals, every crystal of over 24 atoms, and those with Pr, Nd or a noble gas. Eleven electron barriers with those metals, seven of them Cr's, were then 0.77 eV off, or 0.43 without Cr on BN, which was 2.2 eV too low. Three more were stopped unfinished.", "properties": {"electron barrier": {"bar": "missed, with an error in a change of substrate of 0.63 eV, against a bar of 0.40 and 1.31 for predicting no change", "least_change_taken_as_resolved": "0.65 eV"}, "hole barrier": {"bar": "missed, with an error in a change of substrate of 0.80 eV, against a bar of 0.40 and 1.71 for predicting no change", "least_change_taken_as_resolved": "0.8 eV"}}, "failed": {"a barrier's change between two metals on one substrate": "an error of 0.44 eV, against a bar of 0.40 and 0.38 for predicting no change", "work of separation": "an error in a change of 1.04 J/m², against a bar of 0.45 and 0.54 for predicting no change"}}, "known_limit": "Against measurements of liquid metals on crystals with a gap, this method's works of separation did worse than predicting no change. They are those of ideal, clean faces, and can be many times the measured ones, above all on diamond, SiC and nitrides. Our DFT code often warns that a k-mesh, which is shifted off Γ, lacks the crystal's symmetry. For 107 bulk crystals with that warning, the HSE06 gaps were within 0.1 eV of VASP's. Its effect on the slabs is untested.", "warnings": ["Nothing tests how far the two crystals would react in time, or whether this interface could be grown. Other faces, endings or oxygen contents can give very different values."], "caution": "Some of these results are doubtful; see the notes after them.", "substrate": {"formula": "ZnS", "space_group": "F-43m", "lattice_lengths_A": [5.37, 5.37, 5.37], "face": "(110)", "cells_in_the_ending": 1, "outer_planes_before_relaxing": "ZnS, ZnS at 1.9 Å", "on_the_relaxed_bare_face": "each element's outermost atom lies at a depth of 0.0 Å for S and 0.6 Å for Zn", "hse06_gap_eV": 3.4, "r2scan_rvv10_gap_without_spin_orbit_coupling_eV": 2.7, "spin_orbit_coupling_included": true, "bare_ionisation_energy_eV": 6.79, "bare_electron_affinity_eV": 3.39}, "film": {"formula": "TiAl", "space_group": "P4/mmm", "lattice_lengths_A": [2.806, 2.806, 4.061], "face": "(110)", "cells_in_the_ending": 1, "outer_planes_before_relaxing": "TiAl, TiAl at 2.0 Å", "on_the_relaxed_bare_face": "each element's outermost atom lies at a depth of 0.0 Å for Al and 0.0 Å for Ti", "note": "The lattice lengths are the unstrained crystal's, and the bare levels the strained film's.", "bare_work_function_eV": 4.22}, "fit": "4 cells of TiAl(110) on 3 of ZnS(110), with [1-10] along [1-10], in 61.2 Å² and 108 atoms; the film is strained by −0.8% and −4.3% in the plane and +2.8% along its normal", "values": {"electron_barrier_eV": 1.14, "hole_barrier_eV": 2.26, "work_of_separation_J_per_m2": 1.39, "shortest_distance_across_A": 2.39, "interface_dipole_eV": -0.31}, "standard_errors": {}, "definitions": {"electron_barrier_eV": "The substrate's conduction edge less the Fermi level.", "hole_barrier_eV": "The Fermi level less the substrate's valence edge.", "work_of_separation_J_per_m2": "The energy to part the interface into two relaxed slabs, with the film still strained.", "shortest_distance_across_A": "The shortest distance between an atom of the substrate and one of the film.", "interface_dipole_eV": "How far joining raises the film's levels against the substrate's, from where a common vacuum level puts them."}, "search": ["the learned potential PET-MAD, with D3's dispersion, relaxed 32 placings, and has a work of separation of 1.59 J/m² for this one", "ZnS ends, before relaxing and in one cell of its face, in ZnS, ZnS at 1.9 Å", "TiAl ends, before relaxing and in one cell of its face, in TiAl, TiAl at 2.0 Å", "TiAl's (110) is (100) on the fcc-like axes that are often used for it"], "other_endings": [], "bonding": "shortest distance across 2.39 Å (Ti–S, the film's atom first); contacts within 1.17 times their covalent radii and 0.7 Å of both atoms' shortest: Ti–S 6.5 per nm² at 2.39–2.68 Å, Al–Zn 4.9 per nm² at 2.49–2.55 Å, Al–S 3.3 per nm² at 2.53 Å, Ti–Zn 3.3 per nm² at 2.75 Å", "structure": {"cell_A": [[3.798, 0.0, 0.0], [0.0, 16.111, 0.0], [0.0, 0.0, 43.2]], "symbols": "Zn S Zn S Zn S Zn S Zn S Zn S Zn S Zn S Zn S Zn S Zn S Zn S Zn S Zn S Zn S Zn S Zn S Zn S Zn S Zn S Zn S Zn S Zn S Zn S Zn S Zn S Zn S Zn S Zn S Zn S Ti Al Ti Al Ti Al Ti Al Ti Al Ti Al Ti Al Ti Al Ti Al Ti Al Ti Al Ti Al Ti Al Ti Al Ti Al Ti Al Ti Al Ti Al Ti Al Ti Al Ti Al Ti Al Ti Al Ti Al", "substrate_atoms": 60, "positions_from_the_learned_potential_A": [[1.9, 3.07, 7.37], [3.8, 4.12, 6.81], [0.0, 16.11, 8.75], [1.9, 1.34, 8.85], [1.9, 2.7, 10.75], [0.0, 4.05, 10.71], [3.8, 5.37, 12.63], [1.9, 1.34, 12.63], [1.9, 2.69, 14.52], [3.8, 4.03, 14.52], [0.0, 0.0, 16.42], [1.9, 1.34, 16.42], [1.9, 2.69, 18.32], [0.0, 4.03, 18.32], [0.0, 16.08, 20.23], [1.9, 1.3, 20.2], [1.9, 2.71, 22.03], [0.0, 4.01, 22.08], [0.01, 16.06, 24.08], [1.91, 1.42, 23.93], [1.9, 8.44, 7.37], [3.8, 9.49, 6.81], [0.0, 5.37, 8.75], [1.9, 6.71, 8.85], [1.9, 8.07, 10.75], [0.0, 9.42, 10.71], [3.8, 10.74, 12.63], [1.9, 6.71, 12.63], [1.9, 8.06, 14.52], [3.8, 9.4, 14.52], [0.0, 5.37, 16.42], [1.9, 6.71, 16.42], [1.9, 8.06, 18.32], [0.0, 9.4, 18.32], [0.0, 5.36, 20.21], [1.9, 6.68, 20.16], [1.9, 8.08, 21.96], [3.79, 9.4, 22.03], [0.0, 5.25, 24.04], [1.9, 6.65, 23.77], [1.9, 13.81, 7.37], [3.8, 14.86, 6.81], [0.0, 10.74, 8.75], [1.9, 12.08, 8.85], [1.9, 13.44, 10.75], [0.0, 14.79, 10.71], [3.8, 16.11, 12.63], [1.9, 12.08, 12.63], [1.9, 13.43, 14.52], [3.8, 14.77, 14.52], [0.0, 10.74, 16.42], [1.9, 12.08, 16.42], [1.9, 13.43, 18.32], [0.0, 14.77, 18.32], [0.0, 10.81, 20.17], [1.9, 12.13, 20.32], [1.9, 13.42, 22.28], [0.0, 14.74, 22.17], [0.03, 9.89, 24.27], [1.91, 12.64, 24.64], [0.0, 10.53, 36.39], [1.9, 8.51, 36.38], [1.91, 10.53, 34.37], [0.01, 8.51, 34.39], [0.01, 10.53, 32.34], [1.9, 8.51, 32.34], [1.9, 10.53, 30.33], [0.01, 8.53, 30.31], [0.0, 10.58, 28.27], [1.9, 8.53, 28.27], [1.9, 10.52, 26.2], [0.0, 8.51, 26.39], [0.0, 6.5, 36.39], [1.9, 4.48, 36.38], [1.91, 6.5, 34.37], [0.01, 4.49, 34.39], [0.01, 6.5, 32.34], [1.9, 4.49, 32.34], [1.9, 6.51, 30.33], [0.01, 4.49, 30.32], [0.0, 6.51, 28.31], [1.9, 4.49, 28.29], [1.9, 6.45, 26.14], [0.0, 4.45, 26.42], [0.0, 2.47, 36.39], [1.9, 0.46, 36.38], [1.91, 2.47, 34.37], [0.01, 0.46, 34.39], [0.01, 2.47, 32.34], [1.9, 0.46, 32.34], [1.9, 2.47, 30.34], [0.01, 0.45, 30.32], [0.01, 2.47, 28.31], [1.9, 0.44, 28.33], [1.9, 2.46, 26.18], [0.0, 0.43, 26.53], [0.0, 14.56, 36.39], [1.9, 12.54, 36.38], [1.91, 14.55, 34.37], [0.01, 12.54, 34.39], [0.01, 14.56, 32.34], [1.9, 12.54, 32.34], [1.9, 14.55, 30.35], [0.01, 12.53, 30.33], [0.0, 14.49, 28.3], [1.9, 12.54, 28.3], [1.9, 14.64, 26.19], [0.0, 12.57, 26.3]], "relaxed_positions_A": [[1.9, 3.07, 7.37], [3.8, 4.12, 6.81], [0.0, 16.11, 8.75], [1.9, 1.34, 8.85], [1.9, 2.7, 10.75], [0.0, 4.05, 10.71], [3.8, 5.37, 12.63], [1.9, 1.34, 12.63], [1.9, 2.69, 14.52], [3.8, 4.03, 14.52], [0.0, 0.0, 16.42], [1.9, 1.34, 16.42], [1.9, 2.69, 18.32], [0.0, 4.03, 18.32], [0.0, 16.07, 20.26], [1.9, 1.29, 20.18], [1.9, 2.74, 21.98], [0.0, 4.04, 22.04], [0.0, 16.15, 24.11], [1.9, 1.47, 23.87], [1.9, 8.44, 7.37], [3.8, 9.49, 6.81], [0.0, 5.37, 8.75], [1.9, 6.71, 8.85], [1.9, 8.07, 10.75], [0.0, 9.42, 10.71], [3.8, 10.74, 12.63], [1.9, 6.71, 12.63], [1.9, 8.06, 14.52], [3.8, 9.4, 14.52], [0.0, 5.37, 16.42], [1.9, 6.71, 16.42], [1.9, 8.06, 18.32], [0.0, 9.4, 18.32], [0.0, 5.4, 20.2], [1.9, 6.71, 20.17], [1.9, 8.1, 22.01], [3.8, 9.43, 22.07], [0.0, 5.23, 24.03], [1.9, 6.62, 23.77], [1.9, 13.81, 7.37], [3.8, 14.86, 6.81], [0.0, 10.74, 8.75], [1.9, 12.08, 8.85], [1.9, 13.44, 10.75], [0.0, 14.79, 10.71], [3.8, 16.11, 12.63], [1.9, 12.08, 12.63], [1.9, 13.43, 14.52], [3.8, 14.77, 14.52], [0.0, 10.74, 16.42], [1.9, 12.08, 16.42], [1.9, 13.43, 18.32], [0.0, 14.77, 18.32], [0.0, 10.81, 20.19], [1.9, 12.14, 20.32], [1.9, 13.44, 22.29], [0.0, 14.77, 22.21], [0.01, 9.91, 24.31], [1.9, 12.64, 24.65], [0.0, 10.49, 36.45], [1.9, 8.47, 36.43], [1.9, 10.49, 34.42], [0.01, 8.47, 34.45], [0.01, 10.49, 32.39], [1.9, 8.47, 32.4], [1.9, 10.48, 30.37], [0.0, 8.48, 30.33], [0.0, 10.55, 28.3], [1.9, 8.49, 28.29], [1.9, 10.47, 26.22], [0.0, 8.47, 26.41], [0.0, 6.46, 36.45], [1.9, 4.45, 36.43], [1.9, 6.46, 34.42], [0.01, 4.45, 34.45], [0.01, 6.46, 32.39], [1.9, 4.45, 32.4], [1.9, 6.48, 30.35], [0.0, 4.46, 30.34], [0.0, 6.45, 28.31], [1.9, 4.45, 28.27], [1.9, 6.46, 26.15], [0.0, 4.39, 26.39], [0.0, 2.43, 36.45], [1.9, 0.42, 36.43], [1.9, 2.43, 34.42], [0.01, 0.42, 34.45], [0.01, 2.43, 32.39], [1.9, 0.42, 32.4], [1.9, 2.44, 30.36], [0.0, 0.41, 30.36], [0.0, 2.46, 28.33], [1.9, 0.39, 28.36], [1.9, 2.33, 26.18], [0.0, 0.38, 26.57], [0.0, 14.52, 36.45], [1.9, 12.5, 36.43], [1.9, 14.52, 34.42], [0.01, 12.5, 34.45], [0.01, 14.52, 32.39], [1.9, 12.5, 32.4], [1.9, 14.5, 30.39], [0.0, 12.49, 30.36], [0.0, 14.44, 28.35], [1.9, 12.5, 28.31], [1.9, 14.62, 26.23], [0.0, 12.53, 26.31]], "largest_force_eV_per_A": 0.025}, "notes_on_the_results": {"warnings": ["The crystals have begun to react or mix, and the values include that. These atoms have lost at least half of their shortest bonds to their own crystal, and are bonded to the other: 1 Zn of ZnS (from S to Al) and 1 S of ZnS (from Zn to Al)."]}, "run_times": ["structure search with the learned potential PET-MAD and D3 (108 atoms): 142 s on 16 vCPUs (AMD EPYC).", "r²SCAN+rVV10 potentials and edges of a bulk crystal in our DFT code (2 atoms): 4 s on 16 vCPUs (AMD EPYC).", "HSE06 band edges of a bulk crystal in our DFT code (2 atoms): 9 s on 16 vCPUs (Intel Xeon).", "r²SCAN+rVV10 relaxation of a slab in our DFT code, 3 runs (48 to 108 atoms): 36 to 258 s each on 16 vCPUs (AMD EPYC, Intel Xeon).", "r²SCAN+rVV10 single point of a slab in our DFT code, 3 runs (48 to 108 atoms): 37 to 163 s each on 16 vCPUs (AMD EPYC)."]}